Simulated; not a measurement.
{"series": "Selective deposition: MoCl₅ [molybdenum pentachloride] on a layer of Si(nPr)Cl₃ [trichloro(propyl)silane] on each surface", "what_changes": "the surface", "about": "These values are gathered from the members' own records, and the series may have further members that aren't given here. A pair of members is compared in the methods that have both. The methods disagree on it if two put it in opposite orders, each by more than any stated margin, and it's otherwise too close to tell if one is within that margin. Signs are counted likewise. A percentage is null where the mean size is within the margin. Agreement between methods doesn't show that they're right.", "quantities": [{"quantity": "the whole precursor's adsorption energy on the full layer, in eV", "methods_and_checks": ["Plane-wave PAW DFT on slabs in the DFT code. Learned potentials proposed the structures, r²SCAN+rVV10 converged them, and any other method is a single point on those. Energies have no zero-point terms. Each member has the fastest of its searched reactions, by transition-state theory at 250 °C and 10 Pa, so the sort can change along the series. A product can fall back until its by-product leaves, or until a further step uses it up, which is assumed to take a second. An H atom that splits off an arriving molecule on a metal is assumed not to return. The layer is one packing in a small periodic cell, on an ideal slab, and a missing molecule repeats in every cell. A real layer has a range of gaps, and boundaries and dirt, and can spread aside to make room. A co-reactant can also change it, as by hydrolysing a silane's remaining ligands. So these numbers don't say whether a real film grows. No barrier in a layer has been checked against a measurement. Forty cases on layers were searched again, from another seed and with twice the effort. In r²SCAN+rVV10, 76 bound states moved by 0.06 eV on average (5% of the binding), and three were lower by 0.2 to 0.9 eV. 126 reactions' tops moved by 0.15 eV (13% of their mean distance from the gas's level): 12 were lower by 0.2 to 1.3 eV, and 14 higher by 0.2 to 1.0. So the fastest rate at 250 °C moved over a hundredfold on 17 of 75 faces. Both searches share their potentials and their rules for sites, and can miss the same path. These are calculated steps on ideal slabs, and no forecast of whether or where a film grows, even where the methods agree. A rule that we built on such steps called 22 of 50 published cases of selective deposition rightly (44%), where always saying “no selectivity” gets 25."], "members": [{"member": "amorphous Al₂O₃ with 7.2 OH per nm²", "r²SCAN+rVV10": -0.83, "rev-vdW-DF2": -0.71, "optB88-vdW": -1.07, "HSE06-D3(BJ)": -1.05}, {"member": "amorphous Si₃N₄ with 4.3 NH₂ and 4.3 NH per nm²", "r²SCAN+rVV10": -0.76, "rev-vdW-DF2": -0.67, "optB88-vdW": -0.95, "HSE06-D3(BJ)": -0.71}, {"member": "bare TiN(100)", "r²SCAN+rVV10": -3.35, "rev-vdW-DF2": -2.69, "optB88-vdW": -3.01}, {"member": "bare W(110)", "r²SCAN+rVV10": -3.59, "rev-vdW-DF2": -2.87, "optB88-vdW": -3.01}]}, {"quantity": "the energy of the fastest reaction's top on the full layer, from the reactants, in eV"}, {"quantity": "the whole precursor's adsorption energy on the layer with one molecule missing, in eV", "methods_and_checks": ["Plane-wave PAW DFT on slabs in the DFT code. Learned potentials proposed the structures, r²SCAN+rVV10 converged them, and any other method is a single point on those. Energies have no zero-point terms. Each member has the fastest of its searched reactions, by transition-state theory at 250 °C and 10 Pa, so the sort can change along the series. A product can fall back until its by-product leaves, or until a further step uses it up, which is assumed to take a second. An H atom that splits off an arriving molecule on a metal is assumed not to return. The layer is one packing in a small periodic cell, on an ideal slab, and a missing molecule repeats in every cell. A real layer has a range of gaps, and boundaries and dirt, and can spread aside to make room. A co-reactant can also change it, as by hydrolysing a silane's remaining ligands. So these numbers don't say whether a real film grows. No barrier in a layer has been checked against a measurement. Forty cases on layers were searched again, from another seed and with twice the effort. In r²SCAN+rVV10, 76 bound states moved by 0.06 eV on average (5% of the binding), and three were lower by 0.2 to 0.9 eV. 126 reactions' tops moved by 0.15 eV (13% of their mean distance from the gas's level): 12 were lower by 0.2 to 1.3 eV, and 14 higher by 0.2 to 1.0. So the fastest rate at 250 °C moved over a hundredfold on 17 of 75 faces. Both searches share their potentials and their rules for sites, and can miss the same path. These are calculated steps on ideal slabs, and no forecast of whether or where a film grows, even where the methods agree. A rule that we built on such steps called 22 of 50 published cases of selective deposition rightly (44%), where always saying “no selectivity” gets 25."], "members": [{"member": "amorphous Al₂O₃ with 7.2 OH per nm²", "r²SCAN+rVV10": -1.38, "rev-vdW-DF2": -1.16, "optB88-vdW": -1.44, "HSE06-D3(BJ)": -1.54}, {"member": "amorphous Si₃N₄ with 4.3 NH₂ and 4.3 NH per nm²", "r²SCAN+rVV10": -0.76, "rev-vdW-DF2": -0.54, "optB88-vdW": -0.82, "HSE06-D3(BJ)": -0.99}, {"member": "bare TiN(100)", "r²SCAN+rVV10": -5.77, "rev-vdW-DF2": -5.04, "optB88-vdW": -5.29}, {"member": "bare W(110)", "r²SCAN+rVV10": -6.73, "rev-vdW-DF2": -6.16, "optB88-vdW": -6.07}]}, {"quantity": "the energy of the fastest reaction's top on the layer with one molecule missing, from the reactants, in eV"}]}